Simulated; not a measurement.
{"formula": "Cm2Cl5", "space_group": "C2/c", "property": "effective masses", "method": {"name": "r²SCAN without spin–orbit coupling or phonons, as the bare bands' conductivity masses, averaged over each edge's carriers at 300 K", "program": "The DFT code and BoltzTraP2 26.3.1"}, "notes": ["A carrier's mass is the harmonic mean over directions.", "The distance to the next band is the least at one k-point, among the states within 0.1 eV of the edge.", "A density-of-states mass is that of one band with both spins which would hold as many carriers.", "The moments are held in their order, which a real crystal may have lost at 300 K. Another order, even of nearly the same energy, can halve or double a heavy mass.", "Values are capped at 50 mₑ. A heavier mass is only rough, and the interpolation's noise can make it far too light.", "In reality an actinide's 5f bands are much changed by spin–orbit coupling and by correlation, which are left out, so the figures for any edge that is made of them are only a rough guide.", "Coordinates of k are in the reciprocal axes of the conventional cell.", "The remaining notes are on the crystal's structure and ground state.", "Nearly all the compounds of Cm from which the hull is built are copies of like elements' compounds, so a missing competing phase is likelier than usual.", "With spin–orbit coupling a gap in r²SCAN is usually too narrow, so it needn't be nearer the real one than the gap without.", "r²SCAN can choose the wrong magnetic order, or give one to a crystal that really has none."], "caution": "Some of these results are doubtful; see the notes after them.", "values": {"electron_mass_mₑ": "over 50", "electron_masses_by_direction_mₑ": {"along c": 34, "normal to the bc plane": "over 50", "along b": "over 50"}, "electron_density_of_states_mass_mₑ": 18, "effective_density_of_conduction_states_at_300_K_per_cm3": 2e+21, "conduction_bottom_at": "zone-boundary point k = (0.5, 0.5, 0)", "distance_to_the_next_conduction_band_of_its_spin_eV": 0.0, "distance_to_the_conduction_bottom_of_the_other_spin_eV": 0.26, "hole_mass_mₑ": 37, "hole_masses_by_direction_mₑ": {"at 2° from c": 15, "along b": "over 50", "at 2° from the normal to the bc plane": "over 50"}, "hole_density_of_states_mass_mₑ": 13, "effective_density_of_valence_states_at_300_K_per_cm3": 1.2e+21, "valence_top_at": "near k = (0, 0.45, 0)", "distance_to_the_next_valence_band_of_its_spin_eV": 0.0, "distance_to_the_valence_top_of_the_other_spin_eV": "over 3"}, "structure": {"cell": {"a": 15.129, "b": 6.351, "c": 7.411, "beta": 97.95}, "sites": [["Cm", "8f", 0.1099, 0.2186, 0.0834], ["Cl", "4e", 0, 0.9177, 0.25], ["Cl", "8f", 0.0853, 0.3756, 0.4278], ["Cl", "8f", 0.2192, 0.0779, 0.8246]], "relaxed_in": "r²SCAN", "starting_structure": "a guess, made by putting other elements into another crystal's structure, with its cell estimated from like compounds, by learned potentials and a fit to DFT's volumes"}, "ground_state": {"method": "r²SCAN", "program": "dft", "energy_above_hull_meV_per_atom": 35, "magnetic_order": "ferromagnetic", "kind_of_order_is_decided_in_this_method": false}, "notes_on_the_results": {"notes": ["Spin–orbit coupling, which is left out, takes much of r²SCAN's gap, so the real masses may be far from these, and even several times lighter.", "Electrons, whose edge lies at the zone-boundary point k = (0.5, 0.5, 0): 34.2 mₑ along c, 240 normal to the bc plane and 1100 along b, with a harmonic mean of 87. Their density-of-states mass, that of one band with both spins which would hold as many carriers as all their valleys do, is 18.3 mₑ. At the edge's own wavevector, the next band of its spin lies 0.06 eV higher. Among the states within 0.1 eV of the edge, that vertical distance falls to zero. The other spin's edge lies about 0.26 eV higher.", "The valence band comes within 0.02 eV of its top at the zone-boundary point k = (0.5, 0.5, 0) too.", "Holes, whose edge lies at a point near k = (0, 0.45, 0): 15.1 mₑ at 2° from c, 110 along b and 160 at 2° from the normal to the bc plane, with a harmonic mean of 36.7. Their band comes within 0.02 eV of that edge at the zone-boundary point k = (0.5, 0.5, 0), where the gap counts as direct. Their density-of-states mass, that of one band with both spins which would hold as many carriers as all their valleys do, is 13.2 mₑ. At the edge's own wavevector, the next band of its spin lies 0.17 eV lower. Among the states within 0.1 eV of the edge, that vertical distance falls to zero. The other spin's edge lies about 3.34 eV lower.", "HSE06 puts the conduction bottom near k = (0, 0.45, 0), so the electrons' masses may differ from these.", "HSE06 puts the valence top at Γ, so the holes' masses may differ from these.", "The gap of these bands, 0.14 eV, is well under HSE06's, 0.50, so their edges may be other states than the real ones, or have other shapes.", "The remaining notes are on the crystal's structure and ground state.", "The magnetic order is undecided, since the lowest states are too close to rank with confidence.", "The gap depends on the order: in r²SCAN and on the same k-points, another state, with opposed spins and no net moment, has a gap that is 0.07 eV wider.", "In r²SCAN, a gap as narrow as this crystal's is often half the real one, or less."], "on_the_method": {"known_error": "We have no test on magnets or on bands as narrow as its electrons' and holes', whose masses depend strongly on the functional, and whose real carriers often hop as small polarons."}}, "run_times": {"this_property": ["r²SCAN single point with band energies, 5 runs (14 atoms, 144 k-points, spin-polarised): from 80 s (bands at 1 k-point) to 3.9 min (bands at 320 k-points) on 16 vCPUs, summing to 11 min.", "BoltzTraP2, band interpolation and Boltzmann transport (14 atoms, 14 bands, 208 irreducible k-points): 5 s on 4 vCPUs (AMD EPYC).", "Together these used 2.9 vCPU-hours."]}}